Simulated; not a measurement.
{"reaction": "In(CH3)3 + Si(CH3)3(N(CH3)2) → In(N(CH3)2)(CH3)2 + Si(CH3)4", "what": "Exchange of ligands in the gas: CH3 on In changes places with N(CH3)2 on the Si of Si(CH3)3(N(CH3)2).", "about": "One reaction of two uncharged molecules in the gas. The first is a precursor for atomic layer or chemical vapour deposition, a fragment of one or the product of its earlier exchanges, and the other a co-reactant, etchant, by-product or radical that it may meet. Such reactions run where doses overlap, and are only analogues of those on a surface. The reaction was listed by rule, so the same pair may react faster in another way, and its molecules may never have been made. Each is taken as a monomer, though some, such as BH3 and many of Al's, dimerise. Formulas show which atoms are joined, and no multiple bonds.", "method": {"program": "PySCF 2.15.1, in Gaussian basis sets with density fitting. Elements beyond Kr have scalar-relativistic core potentials, and lighter ones no relativity.", "search": "The learned potential OrbMol-v2 searched each molecule's shapes, conformers and spins. It sought the path from random guesses with the bonds half made, and by drawing the free molecules together, and followed each saddle down on both sides. Isomers of one complex are taken to interconvert freely.", "structures": "The lowest few forms of each molecule and the lowest path's saddles were relaxed in ωB97X-D3(BJ), in def2-TZVP with def2-SVP on C and H. So were that path's intermediates, and the reactants' complex and the deepest one where the potential binds them by over 34 kJ/mol, in one whole spin. That functional also gave the harmonic vibrations (by finite differences), the dipoles, the Mayer bond orders and the Hirshfeld charges, whose free atoms are spherical, spin-restricted Hartree–Fock ones.", "energies": "Single points on those structures in def2-TZVPD, with no counterpoise correction. ωB97M-V is the main method, and each molecule has the spin that is lowest in it. Open shells are unrestricted, and so is a singlet saddle, pair's complex or molecule with a partly filled d shell, where ωB97X-D3(BJ) finds that lower. Those states were tested for stability only in that functional, from which the others start. The d⁰ molecules of Cr, Ru and Os were tested too, unless a doubt says otherwise, but are taken as open shells only where all four functionals prefer that by 8 kJ/mol or more, since exact exchange favours it. Other singlet molecules are restricted and untested. r²SCAN has no exact exchange, and usually puts barriers too low. Spin–orbit coupling is left out, but for the levels of free O, OH and halogen atoms, which are from separate first-order PBE0 runs in our DFT code.", "CCSD(T)": "On restricted Hartree–Fock orbitals with a frozen core, in def2-TZVPP, plus MP2's change on going to def2-QZVPP. It isn't extrapolated to a complete basis. Transition metals' outer s and p shells, and the d shells of Ga to Br and In to I, are correlated in these valence bases with no counterpoise correction, which overbinds their saddles and complexes (by up to 26 kJ/mol, or 39%, in a few tests in MP2).", "thermal_terms": "Ideal gases at 1 bar, of rigid rotors with unscaled harmonic vibrations, each in one conformer. The entropy of modes under about 100 cm⁻¹ is damped by Grimme's formula. All the methods share these terms.", "rates": "Transition-state theory from the free reactants over each saddle, with Eckart's tunnelling. That is in series with their meeting, as hard spheres 5 Å across, and with the products' parting, by detailed balance with such a meeting (or for a single product, with its falling apart at kT/h). They're forward rates, in the limit of high pressure, with any complex in a steady state. An error of 10 kJ/mol changes one eightfold at 300 °C. The shared entropies' error can be tenfold too, and isn't in the spread."}, "known_errors": ["Against measurements on small molecules, ωB97M-V missed three of our five marks. Its reaction enthalpies are off by 7 kJ/mol on average (8%) in 27 cases with no transition metal, which passed, and by 20 (24%) in 14 with one, which missed. Its 16 rates of abstraction are off threefold on average, which passed. Its 12 other rates are off twentyfold, and their changes between like cases by 106%, which missed. The worst are its only two of transition metals: Ti(NMe2)4 with NH3 is ten million times too slow, for no known reason, and Fe(CO)4 with H2, which changes spin, 20,000 times too fast. Its 20 activation energies are off by 7 kJ/mol (42%), which missed. In that order CCSD(T), which lacks that Ti case, is off by 6%, 16%, elevenfold, eightfold and 21%. Four more cases have no calculated rate. Nearly all the rates are of silanes and germanes, and none is of Mo, W, Ru, Rh or Ir, nor of an exchange between centres, a silylation, an addition to an oxo or a transfer of O.", "In 47 random cases with a rate, most of them small, a separate search from other random starts gave one over ten times higher in 1 (2%), by 300,000 times, and over ten times lower in 2.", "DFT refines only the potential's lowest saddle for a stage, unless that fails. "], "molecules": {"In(CH3)3": {"spin": "singlet", "reacting_bonds": ["In–C 2.15 Å, order 1.03"], "charges_e": ["In +0.60"], "dipole_D": 0.01, "symmetry_number": 6}, "Si(CH3)3(N(CH3)2)": {"spin": "singlet", "reacting_bonds": ["Si–N 1.74 Å, order 1.07"], "charges_e": ["Si +0.41"], "dipole_D": 0.31, "symmetry_number": 1}, "In(N(CH3)2)(CH3)2": {"spin": "singlet", "reacting_bonds": ["In–N 2.02 Å, order 0.99"], "charges_e": ["In +0.60"], "dipole_D": 0.82, "symmetry_number": 2}, "Si(CH3)4": {"spin": "singlet", "reacting_bonds": ["Si–C 1.88 Å, order 1.12"], "charges_e": ["Si +0.39"], "dipole_D": 0.0, "symmetry_number": 12}}, "reaction_enthalpy_at_298_K_kJ_mol": {"ωB97M-V": 13.5, "PW6B95-D3(BJ)": 10.6, "PBE0-D3(BJ)": 9.5, "r²SCAN-D4": 5.7, "CCSD(T)": 6.2, "range": "7.8 kJ/mol, 86% of their mean size", "signs": "agree"}, "of_which_zero_point_kJ_mol": 2.5, "reaction_entropy_at_298_K_J_mol_K": -36.0, "ωB97M-V_reaction_free_energy_at_1_bar_kJ_mol": {"100 °C": 26.4, "200 °C": 29.3, "300 °C": 32.0, "400 °C": 34.7}, "paths": [{"whole_spin": "singlet", "tries": 128, "path": "The lowest found. A lower one may exist.", "stages": [{"saddle_between": "the reactants' complex and the products' complex, by descents on the potential, whose saddle is like this one", "imaginary_mode_cm-1": "237i", "enthalpy_over_the_free_reactants_at_298_K_kJ_mol": {"ωB97M-V": 114.4, "PW6B95-D3(BJ)": 113.1, "PBE0-D3(BJ)": 117.2, "r²SCAN-D4": 113.6, "range": "4.1 kJ/mol, 4% of their mean size", "signs": "agree"}, "of_which_zero_point_kJ_mol": 15.1, "entropy_at_298_K_J_mol_K": -247.5, "parting": ["In–C 2.36 Å, order 0.53", "Si–N 1.99 Å, order 0.66"], "forming": ["In–N 2.19 Å, order 0.43", "Si–C 2.30 Å, order 0.56"], "charge_on_the_first_reactants_atoms_e": 0.04, "structure_Å": "In 0.00 0.00 0.00; C -0.95 -1.92 0.18; H -0.87 -2.48 -0.76; H -0.49 -2.52 0.98; H -2.03 -1.81 0.40; C -0.84 1.76 -0.88; H -1.94 1.75 -0.77; H -0.62 1.82 -1.96; H -0.44 2.67 -0.40; C 0.94 0.49 2.11; H 0.40 1.35 2.54; H 1.83 0.33 2.73; H 0.35 -0.42 2.34; C 2.50 -1.58 0.39; H 3.59 -1.77 0.34; H 2.22 -1.52 1.45; H 1.98 -2.45 -0.05; N 2.14 -0.34 -0.32; C 2.62 -0.46 -1.70; H 2.30 -1.43 -2.12; H 2.21 0.33 -2.33; H 3.72 -0.42 -1.75; Si 2.57 1.30 0.72; C 2.38 2.80 1.91; H 3.19 3.51 1.67; H 2.45 2.56 2.98; H 1.43 3.34 1.74; C 2.62 2.35 -0.88; H 2.74 3.41 -0.61; H 3.48 2.07 -1.51; H 1.72 2.27 -1.50; C 4.30 0.73 1.24; H 4.27 0.12 2.16; H 4.91 1.62 1.46; H 4.81 0.14 0.46"}], "lowest_complexes_found": [{"what": "the reactants' complex", "enthalpy_over_the_free_reactants_at_298_K_kJ_mol": {"ωB97M-V": -71.2, "PW6B95-D3(BJ)": -64.1, "PBE0-D3(BJ)": -62.9, "r²SCAN-D4": -65.9, "range": "8.3 kJ/mol, 13% of their mean size", "signs": "agree"}, "entropy_at_298_K_J_mol_K": -209.1, "parting": ["In–C 2.17 Å, order 1.03", "Si–N 1.79 Å, order 0.87"], "forming": ["In–N 2.41 Å, order 0.22", "Si–C 3.86 Å, order 0.02"], "charge_on_the_first_reactants_atoms_e": -0.25}]}], "rates": {"°C": [100, 200, 300, 400], "log10_rate_constant_cm3_per_molecule_and_s": {"ωB97M-V": [-35.2, -31.6, -29.1, -27.4], "PW6B95-D3(BJ)": [-35.1, -31.4, -29.0, -27.3], "PBE0-D3(BJ)": [-35.6, -31.9, -29.4, -27.6], "r²SCAN-D4": [-35.1, -31.5, -29.0, -27.3], "range": [0.5, 0.5, 0.4, 0.3]}, "ωB97M-V_log10_chance_per_collision": [-25.7, -22.0, -19.6, -17.9], "ωB97M-V_limited_at_300_°C_by": "a saddle", "ωB97M-V_tunnelling_factor_at_the_highest_saddle": [1.0, 1.0, 1.0, 1.0]}, "run_times": ["search over shapes, conformers and spins, with the learned potential OrbMol-v2, 4 runs (13 to 22 atoms): 17 to 74 s each on 4 vCPUs (AMD EPYC).", "ωB97X-D3(BJ) relaxations and vibrations, and single points in four functionals, in PySCF (13 atoms): 356 s on 4 vCPUs (AMD EPYC).", "ωB97X-D3(BJ) relaxations and vibrations, and single points in four functionals, in PySCF, 3 runs (17 to 22 atoms): 282 to 660 s each on 8 vCPUs (AMD EPYC).", "search for a reaction's path, with the learned potential OrbMol-v2, 2 runs (35 atoms): 1,292 to 1,961 s each on 16 vCPUs (AMD EPYC).", "ωB97X-D3(BJ) saddle search and vibrations, and single points in four functionals, in PySCF (35 atoms): 4,424 s on 16 vCPUs (AMD EPYC).", "ωB97X-D3(BJ) relaxation of a complex, its vibrations, and single points in four functionals, in PySCF (35 atoms): 7,413 s on 16 vCPUs (AMD EPYC).", "CCSD(T) in a triple-zeta basis, and MP2 in that and a quadruple-zeta one, in PySCF (13 atoms): 517 s on 8 vCPUs (AMD EPYC).", "CCSD(T) in a triple-zeta basis, and MP2 in that and a quadruple-zeta one, in PySCF (22 atoms): 2,165 s on 32 vCPUs (AMD EPYC).", "CCSD(T) in a triple-zeta basis, and MP2 in that and a quadruple-zeta one, in PySCF, 2 runs (17 to 18 atoms): 1,135 to 1,574 s each on 16 vCPUs (AMD EPYC)."]}